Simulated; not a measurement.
{"reaction": "ZnCl2 + (CH3)2NNH2 → Zn(CH3N(CH3)NH)Cl + HCl", "what": "Protolysis in the gas: the CH3N(CH3)NH of (CH3)2NNH2 takes the place of Cl on Zn, and that leaves with its H.", "about": "One reaction of two uncharged molecules in the gas. The first is a precursor for atomic layer or chemical vapour deposition, a fragment of one or the product of its earlier exchanges, and the other a co-reactant, etchant, by-product or radical that it may meet. Such reactions run where doses overlap, and are only analogues of those on a surface. The reaction was listed by rule, so the same pair may react faster in another way, and its molecules may never have been made. Each is taken as a monomer, though some, such as BH3 and many of Al's, dimerise. Formulas show which atoms are joined, and no multiple bonds.", "method": {"program": "PySCF 2.15.1, in Gaussian basis sets with density fitting. Elements beyond Kr have scalar-relativistic core potentials, and lighter ones no relativity.", "search": "The learned potential OrbMol-v2 searched each molecule's shapes, conformers and spins. It sought the path from random guesses with the bonds half made, and by drawing the free molecules together, and followed each saddle down on both sides. Isomers of one complex are taken to interconvert freely.", "structures": "The lowest few forms of each molecule and the lowest path's saddles were relaxed in ωB97X-D3(BJ), in def2-TZVP with def2-SVP on C and H. So were that path's intermediates, and the reactants' complex and the deepest one where the potential binds them by over 34 kJ/mol, in one whole spin. That functional also gave the harmonic vibrations (by finite differences), the dipoles, the Mayer bond orders and the Hirshfeld charges, whose free atoms are spherical, spin-restricted Hartree–Fock ones.", "energies": "Single points on those structures in def2-TZVPD, with no counterpoise correction. ωB97M-V is the main method, and each molecule has the spin that is lowest in it. Open shells are unrestricted, and so is a singlet saddle, pair's complex or molecule with a partly filled d shell, where ωB97X-D3(BJ) finds that lower. Those states were tested for stability only in that functional, from which the others start. The d⁰ molecules of Cr, Ru and Os were tested too, unless a doubt says otherwise, but are taken as open shells only where all four functionals prefer that by 8 kJ/mol or more, since exact exchange favours it. Other singlet molecules are restricted and untested. r²SCAN has no exact exchange, and usually puts barriers too low. Spin–orbit coupling is left out, but for the levels of free O, OH and halogen atoms, which are from separate first-order PBE0 runs in our DFT code.", "CCSD(T)": "On restricted Hartree–Fock orbitals with a frozen core, in def2-TZVPP, plus MP2's change on going to def2-QZVPP. It isn't extrapolated to a complete basis. Transition metals' outer s and p shells, and the d shells of Ga to Br and In to I, are correlated in these valence bases with no counterpoise correction, which overbinds their saddles and complexes (by up to 26 kJ/mol, or 39%, in a few tests in MP2).", "thermal_terms": "Ideal gases at 1 bar, of rigid rotors with unscaled harmonic vibrations, each in one conformer. The entropy of modes under about 100 cm⁻¹ is damped by Grimme's formula. All the methods share these terms.", "rates": "Transition-state theory from the free reactants over each saddle, with Eckart's tunnelling. That is in series with their meeting, as hard spheres 5 Å across, and with the products' parting, by detailed balance with such a meeting (or for a single product, with its falling apart at kT/h). They're forward rates, in the limit of high pressure, with any complex in a steady state. An error of 10 kJ/mol changes one eightfold at 300 °C. The shared entropies' error can be tenfold too, and isn't in the spread."}, "known_errors": ["Against measurements on small molecules, ωB97M-V missed three of our five marks. Its reaction enthalpies are off by 7 kJ/mol on average (8%) in 27 cases with no transition metal, which passed, and by 20 (24%) in 14 with one, which missed. Its 16 rates of abstraction are off threefold on average, which passed. Its 12 other rates are off twentyfold, and their changes between like cases by 106%, which missed. The worst are its only two of transition metals: Ti(NMe2)4 with NH3 is ten million times too slow, for no known reason, and Fe(CO)4 with H2, which changes spin, 20,000 times too fast. Its 20 activation energies are off by 7 kJ/mol (42%), which missed. In that order CCSD(T), which lacks that Ti case, is off by 6%, 16%, elevenfold, eightfold and 21%. Four more cases have no calculated rate. Nearly all the rates are of silanes and germanes, and none is of Mo, W, Ru, Rh or Ir, nor of an exchange between centres, a silylation, an addition to an oxo or a transfer of O.", "In 47 random cases with a rate, most of them small, a separate search from other random starts gave one over ten times higher in 1 (2%), by 300,000 times, and over ten times lower in 2.", "DFT refines only the potential's lowest saddle for a stage, unless that fails. "], "molecules": {"ZnCl2": {"spin": "singlet", "reacting_bonds": ["Zn–Cl 2.08 Å, order 1.10"], "charges_e": ["Zn +0.56"], "dipole_D": 0.03, "symmetry_number": 2}, "(CH3)2NNH2": {"spin": "singlet", "reacting_bonds": ["H–N 1.01 Å, order 0.99"], "dipole_D": 1.7, "symmetry_number": 1}, "Zn(CH3N(CH3)NH)Cl": {"spin": "singlet", "reacting_bonds": ["Zn–N 1.83 Å, order 1.04; summed over that group's 2 donor atoms, 1.08"], "charges_e": ["Zn +0.52"], "dipole_D": 2.17, "symmetry_number": 1}, "HCl": {"spin": "singlet", "reacting_bonds": ["H–Cl 1.28 Å, order 0.99"], "dipole_D": 1.26, "symmetry_number": 1}}, "reaction_enthalpy_at_298_K_kJ_mol": {"ωB97M-V": 105.1, "PW6B95-D3(BJ)": 104.2, "PBE0-D3(BJ)": 103.5, "r²SCAN-D4": 96.6, "CCSD(T)": 97.9, "range": "8.5 kJ/mol, 8% of their mean size", "signs": "agree"}, "of_which_zero_point_kJ_mol": -15.1, "reaction_entropy_at_298_K_J_mol_K": -2.1, "ωB97M-V_reaction_free_energy_at_1_bar_kJ_mol": {"100 °C": 106.3, "200 °C": 106.9, "300 °C": 107.4, "400 °C": 107.9}, "paths": [{"whole_spin": "singlet", "tries": 64, "path": "The lowest found. A lower one may exist.", "stages": [{"no_barrier": "On the potential the free products can fall together into the reactants' complex with no barrier. ωB97X-D3(BJ) single points at 20 places on that approach, from +3 to -226 kJ/mol over those molecules in their lowest spins, show none over 4 kJ/mol, though one between two of them wouldn't show, and that functional and basis tend to bind more than ωB97M-V does."}], "lowest_complexes_found": [{"what": "the reactants' complex", "enthalpy_over_the_free_reactants_at_298_K_kJ_mol": {"ωB97M-V": -108.5, "PW6B95-D3(BJ)": -101.8, "PBE0-D3(BJ)": -107.7, "r²SCAN-D4": -112.4, "range": "10.6 kJ/mol, 10% of their mean size", "signs": "agree"}, "entropy_at_298_K_J_mol_K": -146.4, "parting": ["Zn–Cl 2.16 Å, order 0.96", "H–N 1.02 Å, order 0.97"], "forming": ["Zn–N 2.11 Å, order 0.41; summed over that group's 2 donor atoms, 0.43", "H–Cl 2.58 Å, order 0.05"], "charge_on_the_first_reactants_atoms_e": -0.22}]}], "rates": {"no_saddle": "The methods enter only by the reaction's free energy, so their agreement says nothing of the rate's error.", "°C": [100, 200, 300, 400], "log10_rate_constant_cm3_per_molecule_and_s": {"ωB97M-V": [-24.3, -21.1, -19.1, -17.6], "PW6B95-D3(BJ)": [-24.1, -21.0, -19.0, -17.6], "PBE0-D3(BJ)": [-24.0, -21.0, -18.9, -17.5], "r²SCAN-D4": [-23.1, -20.2, -18.3, -17.0], "CCSD(T)": [-23.3, -20.3, -18.4, -17.1], "range": [1.2, 0.9, 0.8, 0.6]}, "ωB97M-V_log10_chance_per_collision": [-14.8, -11.7, -9.7, -8.3], "ωB97M-V_limited_at_300_°C_by": "the products' parting, so this is only a ceiling, and the need to line up can make the real rate far lower"}, "run_times": ["search over shapes, conformers and spins, with the learned potential OrbMol-v2, 4 runs (2 to 13 atoms): 10 to 38 s each on 4 vCPUs (AMD EPYC, Intel Xeon).", "ωB97X-D3(BJ) relaxations and vibrations, and single points in four functionals, in PySCF, 3 runs (2 to 12 atoms): 8 to 291 s each on 4 vCPUs (AMD EPYC, Intel Xeon).", "ωB97X-D3(BJ) relaxations and vibrations, and single points in four functionals, in PySCF (13 atoms): 476 s on 8 vCPUs (AMD EPYC).", "search for a reaction's path, with the learned potential OrbMol-v2 (15 atoms): 377 s on 16 vCPUs (AMD EPYC).", "ωB97X-D3(BJ) single points along a path, in PySCF (15 atoms): 257 s on 8 vCPUs (AMD EPYC).", "ωB97X-D3(BJ) relaxation of a complex, its vibrations, and single points in four functionals, in PySCF (15 atoms): 937 s on 8 vCPUs (AMD EPYC).", "CCSD(T) in a triple-zeta basis, and MP2 in that and a quadruple-zeta one, in PySCF, 2 runs (2 to 3 atoms): 4 to 117 s each on 4 vCPUs (AMD EPYC, Intel Xeon).", "CCSD(T) in a triple-zeta basis, and MP2 in that and a quadruple-zeta one, in PySCF (12 atoms): 357 s on 8 vCPUs (AMD EPYC).", "CCSD(T) in a triple-zeta basis, and MP2 in that and a quadruple-zeta one, in PySCF (13 atoms): 1,425 s on 16 vCPUs (AMD EPYC)."]}